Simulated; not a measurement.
{"film": "amorphous In–Y oxide (In:Y = 5:1)", "defect": "an oxygen vacancy", "series": "Oxygen vacancies in amorphous In–Y oxide (In:Y = 5:1), from site to site", "method": "Plane-wave PAW DFT in our DFT code, at the one k-point (¼, ¼, ¼) and at the film's own fixed lattice. r²SCAN found the structures, with the middle of a smooth cutoff at 330 eV in the searches and then at 540 eV. HSE06, DD-PBE0 and HISS are single points at those structures, at 510 eV. DD-PBE0 has 1/ε∞ = 0.248 of exact exchange, by the film's calculated ε∞, and HISS is a double range-separated hybrid. An even number of electrons was relaxed without spin, and then tested for a lower magnetic state in r²SCAN, but in the hybrids only at saddles with a narrow gap. \"HSE06, relaxed\" is no single point, but has each structure converged again in HSE06. At each charge DFT relaxed starting structures about the site, and for a full shell that stayed there a learned potential proposed more. The lowest form at the site was taken, which needn't be the lowest in the cell. Where hops were searched, it then settled, step by step, into any lower minimum that it reaches with its electrons kept, either over less than 0.2 eV or, if that minimum is no hop away, by a way no higher than its lowest hop. Values are for the settled form unless they say otherwise. A vacancy lies at that O site of the perfect film which is left over when all O are matched to those by the least movement, so it can move while trapped electrons stay on some of the same metals. An ionised one often settles at another site, and its main level then includes that move. Annealing, which wasn't done, would let an ionised one find lower sites and the glass close up further about it, and so raise its levels. Where no other start held two electrons, some moved metals or an O by 1 to 3 Å to make room for them, and how fast such a form arises is unknown. A hop moves an O or H by over 1.5 Å to another site, or changes what an H is bonded to. It keeps any trapped electrons at every minimum and saddle on its way, and in r²SCAN has a barrier back of at least 0.15 eV. Its barrier is r²SCAN's highest saddle over the start, with no zero-point energy or correction for images. Where it has several, those within 0.1 eV of that one were tested too, and some lower ones, as where its prefactor is large. Its rate adds the waiting time over any of them that lengthens the wait by a quarter or more in some method. An untested one may still be the slowest. A rate is along that one way, and counts no time in any minimum but the start. A hop's end may fall further. A single hop may be undone, so these aren't the activation energies of diffusion. Climbing-image nudged elastic bands (NEBs) ran towards the likeliest neighbouring minima. A saddle was sought at each hump, and any that converged was relaxed down both sides, until saddles, or NEBs with no hump, joined the two ends, or a few rounds had run. The lowest hops found are given, with each sort of end in turn. Rates are from harmonic transition-state theory with quantum modes and no thermal expansion, times Skodje and Truhlar's tunnelling factor for a parabolic barrier. A prefactor is one saddle's rate divided by exp(−barrier/kT), so it includes the zero-point energy, which the barrier leaves out. Every method's rate has r²SCAN's prefactor, in which any other mode within 15 cm⁻¹ of zero counts as 15. The modes are the whole cell's, at the lower cutoff. Structures and charges are r²SCAN's. A metal counts as bonded to O and to H within 2.65 and 2.45 Å for In and 2.95 and 2.7 Å for Y. A bond to O is broken or made if it passes that by 0.15 Å on both sides. Coordinates are in Å from the O, the vacant site, the H or the middle of two H.", "film's_making": "The film is modelled by 6 cubic and periodic cells of 150 atoms, with no surface and no hydrogen of their own. They're fully oxidised (In at +3, Y at +3), so no cation dopes them, and they have no carriers. A learned potential cooled each from a melt, at 30 K/ps from 1,900 to 700 K, at no pressure. Its cations began mixed at random, and cells so small can't show whether they would separate. 2 more of this film's cells were dropped for beginning to crystallise. r²SCAN relaxed the cells to zero pressure, though a cube keeps a shear stress, mostly of 1 to 2 GPa, and aged them: it put a vacancy (neutral, and +2) or a proton at each O, or a hydride beside each metal atom, relaxed, undid that and relaxed again, and kept forms that were over 0.04 eV lower with no O–O or metal–metal bond. A wider search can still find lower ones. A sputtered or ALD film isn't made so, and its structure may differ.", "known_errors": "A random sample of defects was repeated, across some tens of amorphous oxides of In or Sn with various other cations. At the same structures, 55 r²SCAN barriers differed in VASP by 0.04 eV (root mean square; 5% of their mean). Against the RPA at the same structures, 227 barriers differed by 14% of their mean in r²SCAN, 8% in HSE06, 7% in DD-PBE0 and 18% in HISS (root mean squares). On average r²SCAN's were 7% lower, and HISS's 7% higher. The following tests are of the same methods in amorphous In–Ga–Zn oxides, and not in this film. At 34 sites r²SCAN's search was repeated with twice the effort and another seed. Of their 50 lowest barriers, 37 stayed within 0.05 eV. The rest moved by a median of 24%, and three several-fold, mostly as the defect began in another form. At the full cutoff and with opposite finite differences, 12 hops' r²SCAN prefactors moved by 0.08 of a decade (root mean square; 20%), but the harmonic approximation itself wasn't tested. Converged again in cells eight times as large, in r²SCAN at the lower cutoff, 61 barriers moved by 0.10 eV (root mean square; 12% of their mean), and most where the defect rearranges the film widely. Nine more had saddles whose filled level lay over r²SCAN's conduction edge or within 0.3 eV of it, and at least four of those ionised. Even with their electrons kept at the defect, the nine fell by 25% on average (17% in HSE06 at those structures), and two by over 75%. ", "lab_check": "Nothing that this method gives for defects in this film has been checked against measurements. Against six measured amorphous oxides with Sn or Mg, HSE06's gaps were on average 31% too narrow, and HISS's and DD-PBE0's 12 and 15% off (root mean squares). What follows is of the same method in oxides of In, Ga and Zn alone. We found no measured barrier or rate that is known to be this defect's, so these values are unchecked. Models of films' anneals and transistors' drift that were built on like calculations have missed their tests against measurements.", "cell": {"atoms": "In50 Y10 O90", "side_Å": 12.64, "film's_density_g/cm³": 6.63}, "site": "cell 2, site 88 (In3Y), an O that was chosen at random, apart from its cell's others, but its defect then led to a lower form of the cell, in which it needn't be a typical one", "charges": [{"charge": "+2", "start": {"vacant_O_site_in_the_perfect_film": {"its_metals_(and_how_many_O_each_has)": "In at 2.12 Å (5 O), In at 2.16 Å (6 O), In at 2.20 Å (6 O), Y at 2.23 Å (8 O)", "Bader_charge_e": -1.32, "electron's_potential_energy_over_the_mean_at_O_eV": 0.1}}, "search": "12 relaxations at neighbouring places, 24 NEBs and 25 saddles", "hops": [{"hop": "the vacancy moves", "saddles_on_the_way": 2, "film's_change": {"furthest_move": "O by 2.79 Å", "move_over_0.5_Å": "3 O", "bonds_broken": "7 In–O", "bonds_made": "6 In–O and 1 Y–O"}, "saddle": {"its_unstable_mode_moves_most": "O", "moving_O's_metals": "In at 2.02 Å (6 O), In at 2.11 Å (6 O), In at 2.53 Å (6 O)", "atoms_within_3.5_Å_of_the_moving_O_xyz": "O 0.00 0.00 0.00; In -1.48 -0.88 1.06; In 0.68 1.48 -1.34; O 2.39 0.42 -0.14; In 1.76 -1.81 -0.16; O -0.31 -2.56 0.03; In 1.86 0.62 1.86; O -1.20 2.72 -0.25; O -3.12 0.26 -0.16; O 1.08 2.50 1.63; O -1.35 0.55 2.86; In -0.68 -2.41 -2.07; O 1.44 -2.02 -2.19; O -0.76 1.40 -2.98", "imaginary_wavenumber_cm⁻¹": 130}, "end": {"metals_about_the_emptied_site": "In4"}, "end_over_the_start_eV": {"r²SCAN": -1.47, "HSE06": -1.49, "DD-PBE0": -1.49, "HISS": -1.6, "HSE06, relaxed": -1.49}, "barrier_eV": {"r²SCAN": 0.47, "HSE06": 0.52, "DD-PBE0": 0.52, "HISS": 0.6, "HSE06, relaxed": 0.5}, "barrier's_range_across_methods": {"eV": 0.13, "percent_of_their_mean": 24}, "zero-point_change_eV": -0.03, "other_saddles_that_slow_it": [{"over_r²SCAN's_highest_eV": {"r²SCAN": -0.18, "HSE06": -0.16, "DD-PBE0": -0.16, "HISS": -0.16}, "imaginary_wavenumber_cm⁻¹": 82, "zero-point_change_eV": -0.03, "prefactor_THz": {"100 °C": 21.0, "250 °C": 20.0, "400 °C": 20.0}}], "rates": {"100 °C": {"prefactor_THz": 100.0, "log10_of_the_rate_per_second": {"r²SCAN": 7.7, "HSE06": 7.0, "DD-PBE0": 7.0, "HISS": 6.0, "HSE06, relaxed": 7.2}, "range_in_decades": 1.7}, "250 °C": {"prefactor_THz": 96.0, "log10_of_the_rate_per_second": {"r²SCAN": 9.4, "HSE06": 8.9, "DD-PBE0": 9.0, "HISS": 8.2, "HSE06, relaxed": 9.1}, "range_in_decades": 1.2}, "400 °C": {"prefactor_THz": 94.0, "log10_of_the_rate_per_second": {"r²SCAN": 10.4, "HSE06": 10.0, "DD-PBE0": 10.0, "HISS": 9.4, "HSE06, relaxed": 10.1}, "range_in_decades": 1.0}}, "notes": ["Its rates count the other saddle given too, while the barrier and the prefactor beside them are those of r²SCAN's highest alone. A height over it is from single points at both saddles, as the search left them, with spin tested only at a narrow gap. Relaxed HSE06 takes HSE06's."]}, {"hop": "the vacancy moves", "saddles_on_the_way": 3, "film's_change": {"furthest_move": "O by 2.09 Å", "move_over_0.5_Å": "3 O and 2 In", "bonds_broken": "5 In–O", "bonds_made": "3 In–O and 2 Y–O"}, "saddle": {"its_unstable_mode_moves_most": "O", "moving_O's_metals": "In at 2.05 Å (4 O), In at 2.09 Å (5 O), In at 2.54 Å (6 O)", "atoms_within_3.5_Å_of_the_moving_O_xyz": "O 0.00 0.00 0.00; In -1.32 0.27 1.54; In -0.32 -1.44 -1.49; In 2.37 -0.83 0.40; O 1.85 -1.20 -1.60; In 1.00 2.47 -0.68; O 2.35 1.38 0.68; Y -2.25 0.91 -1.76; O -2.46 -1.45 -1.04; O -0.13 1.42 2.72; O -2.88 1.32 0.52; O -0.67 -0.32 -3.16; O -0.41 2.38 -2.29", "imaginary_wavenumber_cm⁻¹": 116}, "end": {"metals_about_the_emptied_site": "In4"}, "end_over_the_start_eV": {"r²SCAN": 0.24, "HSE06": 0.09, "DD-PBE0": 0.09, "HISS": -0.07, "HSE06, relaxed": 0.08}, "barrier_eV": {"r²SCAN": 0.51, "HSE06": 0.43, "DD-PBE0": 0.43, "HISS": 0.39, "HSE06, relaxed": 0.42}, "barrier's_range_across_methods": {"eV": 0.12, "percent_of_their_mean": 28}, "zero-point_change_eV": 0.02, "rates": {"100 °C": {"prefactor_THz": 1.6, "log10_of_the_rate_per_second": {"r²SCAN": 5.4, "HSE06": 6.4, "DD-PBE0": 6.4, "HISS": 7.0, "HSE06, relaxed": 6.5}, "range_in_decades": 1.6}, "250 °C": {"prefactor_THz": 1.9, "log10_of_the_rate_per_second": {"r²SCAN": 7.4, "HSE06": 8.1, "DD-PBE0": 8.1, "HISS": 8.6, "HSE06, relaxed": 8.2}, "range_in_decades": 1.2}, "400 °C": {"prefactor_THz": 2.0, "log10_of_the_rate_per_second": {"r²SCAN": 8.5, "HSE06": 9.1, "DD-PBE0": 9.1, "HISS": 9.4, "HSE06, relaxed": 9.1}, "range_in_decades": 0.9}}}, {"hop": "the vacancy moves", "saddles_on_the_way": 2, "film's_change": {"furthest_move": "O by 2.24 Å", "move_over_0.5_Å": "5 O and 2 In", "bonds_broken": "5 In–O and 1 Y–O", "bonds_made": "5 In–O and 2 Y–O"}, "saddle": {"its_unstable_mode_moves_most": "O", "moving_O's_metals": "In at 2.08 Å (5 O), Y at 2.27 Å (7 O), In at 2.54 Å (6 O), In at 2.60 Å (6 O)", "atoms_within_3.5_Å_of_the_moving_O_xyz": "O 0.00 0.00 0.00; In 1.32 1.22 1.03; Y -2.19 -0.58 0.01; In 0.04 -2.51 0.36; In 1.07 0.44 -2.34; O -0.98 -2.16 -1.34; O 2.57 0.84 -0.71; O -0.66 2.38 1.52; O -2.45 0.43 -2.01; O 2.14 -2.40 0.28; Y -1.60 2.82 -0.73; O -0.44 2.19 -2.56; O -2.48 -0.11 2.41; O 2.55 -0.02 2.37; O -3.08 1.60 0.35", "imaginary_wavenumber_cm⁻¹": 122}, "end": {"metals_about_the_emptied_site": "In2Y2"}, "end_over_the_start_eV": {"r²SCAN": -0.02, "HSE06": -0.12, "DD-PBE0": -0.12, "HISS": -0.19, "HSE06, relaxed": -0.13}, "barrier_eV": {"r²SCAN": 0.76, "HSE06": 0.64, "DD-PBE0": 0.65, "HISS": 0.62, "HSE06, relaxed": 0.65}, "barrier's_range_across_methods": {"eV": 0.14, "percent_of_their_mean": 22}, "zero-point_change_eV": 0.01, "rates": {"100 °C": {"prefactor_THz": 3.9, "log10_of_the_rate_per_second": {"r²SCAN": 2.3, "HSE06": 3.9, "DD-PBE0": 3.8, "HISS": 4.2, "HSE06, relaxed": 3.8}, "range_in_decades": 1.9}, "250 °C": {"prefactor_THz": 4.5, "log10_of_the_rate_per_second": {"r²SCAN": 5.3, "HSE06": 6.5, "DD-PBE0": 6.4, "HISS": 6.7, "HSE06, relaxed": 6.4}, "range_in_decades": 1.4}, "400 °C": {"prefactor_THz": 4.8, "log10_of_the_rate_per_second": {"r²SCAN": 7.0, "HSE06": 7.9, "DD-PBE0": 7.8, "HISS": 8.1, "HSE06, relaxed": 7.8}, "range_in_decades": 1.1}}}]}, {"charge": "0", "start": {"vacant_O_site_in_the_perfect_film": {"its_metals_(and_how_many_O_each_has)": "In at 2.12 Å (5 O), In at 2.16 Å (6 O), In at 2.20 Å (6 O), Y at 2.23 Å (8 O)", "Bader_charge_e": -1.32, "electron's_potential_energy_over_the_mean_at_O_eV": 0.1}, "trapped_electrons": {"of_the_highest_filled_level": "In with 5 O has 15% (and gains 0.58 e), In with 4 O has 14% (and gains 0.45 e), Y with 6 O has 6% (and gains 0.07 e)", "closest_of_those_metals": "In–In at 3.09 Å, against 3.19 in the perfect film"}}, "search": "13 relaxations at neighbouring places, 12 NEBs and 9 saddles", "ionising": "It can give electrons to the conduction band. In r²SCAN the lowest such way found has its top 0.00 eV over the start. That is only an upper bound, and has no rate, since the band lies well over its true edge at this k-point.", "hops": "None with a converged saddle and its electrons trapped all the way was found within about 3.5 eV, which doesn't show that there is none.", "notes": ["The search went on past any minimum in which its electrons stayed on the same two metals, or in the same lone pair of a Sn, Sb or Ge, and counted that as its own site."]}], "note_on_the_runs": "A run of rough relaxations has up to four, with the time of all and the steps of the longest.", "run_times": ["rough r²SCAN relaxations of a search, in our DFT code, 21 runs (149 atoms): 52 to 1,525 s each on 4 vCPUs (AMD EPYC, Intel Xeon).", "rough r²SCAN bands, with their saddles and descents, in our DFT code, 114 runs (149 atoms): 128 to 3,998 s each on 4 vCPUs (AMD EPYC, Intel Xeon).", "r²SCAN saddle search and single point, in our DFT code, 3 runs (149 atoms): 301 to 533 s each on 8 vCPUs (Intel Xeon).", "single points in HSE06, DD-PBE0, HISS, with the search for lower states, in our DFT code, 6 runs (149 atoms): 39 to 47 s each on one H100.", "HSE06 saddle search and single point, in our DFT code, 3 runs (149 atoms): 27 to 42 s each on one H100.", "r²SCAN relaxation and single point, in our DFT code, 4 runs (149 atoms): 390 to 684 s each on 8 vCPUs (Intel Xeon).", "HSE06 relaxation and single point, in our DFT code, 3 runs (149 atoms): 21 to 31 s each on one H100.", "the whole cell's rough r²SCAN force constants, by finite differences, in our DFT code, 5 runs (149 atoms): 135 to 197 s each on one H100.", "single points in r²SCAN, HSE06, DD-PBE0, HISS, with the search for lower states, in our DFT code, 2 runs (149 atoms): 46 to 70 s each on one H100."]}